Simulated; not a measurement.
{"formula": "BaTa12S16", "space_group": "Cm", "property": "orbital make-up of the electronic states", "method": {"name": "r²SCAN, with Löwdin's projections of the states", "program": "our DFT code", "known_error": "In our tests on 61 crystals, our DFT code and VASP agreed within 0.05 eV on a centre and 1 point on a share nine times in ten, but another choice of orbitals often changes a share by 10 to 60% of itself, and typically moves a centre by 0.1 eV, or by 0.3 for an early metal's d and 0.7 for a metal's p."}, "notes": ["Our DFT code projects the states on free atoms' orbitals, made orthogonal by Löwdin's method, and our own script averages over energy, so counts and shares are approximate.", "A shell's centre is the mean energy of the middle 80% of its filled states, over all its element's atoms, and its marks are the means around their 10% and 90% points. Its count includes its share of the bonds, so a formally empty shell has one too.", "Energies are from the Fermi level, and states are counted down to −17 eV. A shell may have gaps between its marks, so its centre is a mean and needn't be a level. Weight in a distant band can pull a mark far out, and the centre too.", "Densities of states are of both spins, and are converged to about 5%, except beside narrow peaks and in dips. Those at the Fermi level are averaged over about 0.1 eV, so beside a steep edge they take in its tail.", "The rest of the states lies in shells that aren't named, such as most elements' outer s, or in no orbital, as between the atoms. Most metals' empty p shells aren't projected on, so their neighbours' counts and shares take in part of that weight.", "The empty d shell of Ba is projected on for the shares, and not for the counts.", "The d shell of Ba is wide enough to take in part of the neighbours' states, so its weight at the Fermi level can be too high.", "These states are calculated without spin–orbit coupling, which would split Ba 5p and Ta 5d."], "caution": "The crystal's structure or ground state is in some doubt; see the notes after the results.", "structure": {"cell": {"a": 19.304, "b": 6.715, "c": 9.649, "beta": 120.01}, "sites": [["Ba", "2a", -0.0004, 0, -0.0009], ["Ta", "2a", 0.0539, 0, 0.4812], ["Ta", "2a", 0.1879, 0, 0.8902], ["Ta", "2a", 0.2593, 0, 0.6253], ["Ta", "2a", 0.5542, 0, 0.482], ["Ta", "2a", 0.6864, 0, 0.8903], ["Ta", "2a", 0.7579, 0, 0.6227], ["Ta", "4b", 0.2438, 0.2548, 0.3788], ["Ta", "4b", 0.3098, 0.2453, 0.1064], ["Ta", "4b", 0.446, 0.2499, 0.5105], ["S", "2a", 0.0301, 0, 0.7097], ["S", "2a", 0.1452, 0, 0.3487], ["S", "2a", 0.3268, 0, 0.9383], ["S", "2a", 0.3329, 0, 0.3328], ["S", "2a", 0.5295, 0, 0.7109], ["S", "2a", 0.6428, 0, 0.3449], ["S", "2a", 0.8248, 0, 0.9392], ["S", "2a", 0.8336, 0, 0.3309], ["S", "4b", 0.1666, 0.2497, 0.6653], ["S", "4b", 0.1701, 0.2506, 0.0582], ["S", "4b", 0.3595, 0.2498, 0.658], ["S", "4b", 0.4702, 0.2486, 0.2794]], "relaxed_in": "r²SCAN", "starting_structure": "a guess, made by putting other elements into another crystal's structure, and relaxing or resizing it with learned potentials"}, "values": {"filled_shells": {"Ba 5p": {"electrons_per_atom": 6.0, "centre_eV": -14.87, "lower_mark_eV": -15.5, "upper_mark_eV": -14.2}, "Ta 5d": {"electrons_per_atom": 4.1, "centre_eV": -3.43, "lower_mark_eV": null, "upper_mark_eV": -0.6}, "S 3p": {"electrons_per_atom": 4.5, "centre_eV": -5.16, "lower_mark_eV": -7.3, "upper_mark_eV": -3.0}}, "states_at_the_fermi_level_per_eV_per_atom": 0.092, "mean_states_per_eV_per_atom_in_ranges_from_the_fermi_level": {"−1.5 to 0 eV": 0.39, "−0.3 to 0 eV": 0.19, "0 to 0.3 eV": 0.11, "0 to 1.5 eV": 0.33}, "shares_at_the_fermi_level_percent": {"Ta 5d": 77, "S 3p": 15, "Ba 5d": 1, "the rest": 6}, "states_at_the_fermi_level_per_eV_per_atom_of_its_element": {"Ba 5d": 0.02, "Ta 5d": 0.17, "S 3p": 0.026}}, "ground_state": {"method": "r²SCAN", "program": "our DFT code", "energy_above_hull_meV_per_atom": 29, "magnetic_order": "none"}, "notes_on_the_results": {"notes": ["Part of Ta 5d lies far down, among the s bands, which pull its lower mark down to −9.6 eV, so that isn't given as a value.", "Within 1.5 eV of the Fermi level the density of states, per eV and atom and averaged over about 0.1 eV, is highest (1.00) at +1.25 eV. It stays above half of that from +1.02 to +1.43 eV. Within 1.5 eV of the Fermi level it is lowest (0.092) at the Fermi level.", "The remaining notes are on the crystal's structure and ground state.", "The ground state's bands, in r²SCAN, touch or overlap only slightly, and that functional can close a real gap."]}, "run_times": {"this_property": ["Our DFT code, r²SCAN single point with density of states, 2 runs (29 atoms, 180 k-points, 968-point k-mesh for the density of states): 6.2 to 11 min each on 16 vCPUs.", "Of these, the runs added for the analysis of the shells (methods run: r²SCAN) used 99 vCPU-minutes.", "Of these, the runs added for the analysis of the Fermi level (methods run: r²SCAN) used 2.9 vCPU-hours.", "A calculation may also rest on runs that weren't added for it."]}}